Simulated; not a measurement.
{"formula": "La2Mo3O12", "space_group": "P-42_1m", "property": "phonon spectrum", "method": {"name": "harmonic phonons by finite displacements in r²SCAN", "program": "Our DFT code for the forces and phonopy 4.13 for the interpolation, with our own scripts for the force constants and sums", "known_error": "In our tests of r²SCAN, 11 of 136 crystals with a measured structure had an imaginary mode, and in 7 crystals whose lowest mode was at 20i to 73i cm⁻¹, VASP's lay within 9 cm⁻¹ of it."}, "notes": ["The force constants are from frozen waves at 6 distinct wavevectors, on a superlattice that is at least 15 Å across.", "The LO–TO splitting is from Born charges and ε∞ found by perturbation theory in our DFT code with r²SCAN.", "The optical frequencies at Γ are without the shift of the longitudinal modes.", "The zone's boundary is listed only where a wave doubles the cell.", "The dispersion's lines are in the reciprocal axes of the conventional cell, and run from Γ up to the wave that doubles the primitive cell. A point with * is interpolated, which is least sure for the lowest branches, and can make a real mode imaginary. At ζ = 0 the longitudinal modes have their shift for that direction. Only the lowest and the highest modes are listed, and … stands for the rest.", "A negative frequency is an imaginary one.", "The remaining notes are on the crystal's structure and ground state.", "In a wide-gap oxide of Ti, V, Nb, Ta, Mo or W, the gap in r²SCAN is typically 0 to 15% below the measured edge of absorption, by our tests."], "caution": "Some of these results are doubtful; see the notes after them.", "values": {"has_imaginary_modes": true, "most_imaginary_frequency_cm-1": -39, "most_imaginary_at": "M", "highest_frequency_cm-1": 987, "optical_frequencies_at_gamma_cm-1": [35, 35, 43, 43, 43, 43, 63, 78, 79, 79, 81, 83, 83, 86, 88, 103, 103, 103, 110, 113, 113, 116, 123, 123, 130, 130, 137, 141, 141, 141, 146, 148, 152, 166, 166, 169, 172, 179, 179, 181, 184, 186, 198, 198, 199, 281, 281, 284, 294, 294, 295, 299, 305, 309, 309, 309, 315, 318, 318, 318, 318, 324, 326, 336, 336, 340, 341, 341, 343, 350, 351, 358, 363, 387, 387, 746, 746, 794, 797, 801, 809, 809, 830, 830, 833, 834, 834, 844, 844, 846, 916, 916, 948, 951, 951, 951, 953, 963, 976], "highest_longitudinal_frequency_at_gamma_cm-1": 987, "frequencies_at_zone_boundary_cm-1": {"M": [-39, -39, 56, 56, 60, 60, 70, 70, 73, 73, 78, 78, 82, 82, 93, 93, 96, 96, 101, 101, 106, 106, 114, 114, 119, 119, 139, 139, 143, 143, 146, 146, 151, 151, 152, 152, 172, 172, 172, 172, 174, 174, 182, 182, 193, 193, 222, 222, 290, 290, 296, 296, 300, 300, 303, 303, 306, 306, 312, 312, 319, 319, 325, 325, 326, 326, 333, 333, 339, 339, 340, 340, 352, 352, 356, 356, 368, 368, 755, 755, 793, 793, 799, 799, 818, 818, 825, 825, 836, 836, 844, 844, 922, 922, 932, 932, 949, 949, 960, 960, 979, 979], "A": [-38, -38, 47, 47, 50, 50, 54, 54, 76, 76, 78, 78, 84, 84, 93, 93, 102, 102, 104, 104, 104, 104, 121, 121, 122, 122, 137, 137, 140, 140, 147, 147, 154, 154, 154, 154, 172, 172, 173, 173, 177, 177, 183, 183, 188, 188, 222, 222, 291, 291, 298, 298, 300, 300, 302, 302, 303, 303, 314, 314, 321, 321, 326, 326, 328, 328, 331, 331, 333, 333, 335, 335, 352, 352, 364, 364, 366, 366, 755, 755, 796, 796, 799, 799, 818, 818, 825, 825, 838, 838, 839, 839, 923, 923, 932, 932, 952, 952, 957, 957, 979, 979], "R": [22, 22, 44, 44, 53, 53, 58, 58, 65, 65, 71, 71, 79, 79, 82, 82, 95, 95, 106, 106, 109, 109, 116, 116, 127, 127, 132, 132, 139, 139, 146, 146, 150, 150, 155, 155, 168, 168, 171, 171, 179, 179, 186, 186, 190, 190, 201, 201, 290, 290, 294, 294, 300, 300, 303, 303, 308, 308, 311, 311, 318, 318, 319, 319, 325, 325, 329, 329, 335, 335, 343, 343, 351, 351, 364, 364, 380, 380, 761, 761, 790, 790, 804, 804, 824, 824, 834, 834, 837, 837, 840, 840, 903, 903, 940, 940, 954, 954, 958, 958, 978, 978], "X": [25, 25, 44, 44, 51, 51, 58, 58, 71, 71, 76, 76, 80, 80, 91, 91, 95, 95, 103, 103, 105, 105, 114, 114, 120, 120, 132, 132, 142, 142, 143, 143, 145, 145, 162, 162, 166, 166, 172, 172, 180, 180, 186, 186, 190, 190, 200, 200, 290, 290, 292, 292, 297, 297, 305, 305, 309, 309, 311, 311, 321, 321, 323, 323, 326, 326, 329, 329, 334, 334, 343, 343, 347, 347, 364, 364, 379, 379, 761, 761, 788, 788, 804, 804, 828, 828, 833, 833, 838, 838, 840, 840, 898, 898, 940, 940, 952, 952, 960, 960, 977, 977], "Z": [28, 28, 29, 29, 32, 32, 44, 51, 51, 56, 73, 73, 79, 81, 81, 84, 86, 89, 94, 105, 108, 108, 110, 116, 116, 120, 123, 123, 137, 137, 141, 144, 144, 148, 150, 158, 163, 163, 174, 174, 174, 184, 187, 188, 199, 199, 210, 213, 281, 281, 287, 293, 294, 295, 295, 306, 306, 309, 314, 314, 315, 316, 316, 320, 326, 328, 338, 338, 342, 342, 342, 343, 353, 356, 359, 363, 390, 390, 747, 747, 794, 797, 805, 809, 809, 830, 830, 832, 832, 841, 844, 849, 917, 917, 946, 951, 951, 952, 952, 961, 963, 987]}, "dispersion_cm-1": {"(ζ, 0, 0)": {"ζ = 0": [0, 0, 0, 35, 35, 43, 43, 43, 44, 63, 78, 79, 79, 81, 83, 83, 86, 88, 103, 103, 103, "…", 951, 953, 963, 976, 976], "ζ = 1/24*": [-2, 6, 9, 35, 35, 42, 44, 45, 45, 63, 78, 79, 80, 81, 83, "…", 952, 953, 963, 976, 976], "ζ = 1/4*": [20, 25, 32, 41, 44, 48, 51, 55, 65, 67, 69, 77, 79, 81, 87, "…", 953, 955, 962, 977, 977], "ζ = 1/2": [25, 25, 44, 44, 51, 51, 58, 58, 71, 71, 76, 76, 80, 80, 91, 91, 95, 95, 103, 103, 105, 105, 114, 114, 120, 120, 132, 132, 142, 142, "…", 898, 898, 940, 940, 952, 952, 960, 960, 977, 977]}, "(ζ, ζ, 0)": {"ζ = 0": [0, 0, 0, 35, 35, 43, 43, 43, 44, 63, 78, 79, 79, 81, 83, 83, 86, 88, 103, 103, 103, "…", 951, 953, 963, 976, 976], "ζ = 1/4*": [24, 25, 32, 42, 52, 55, 60, 60, 64, 70, 77, 79, 80, 81, 87, "…", 951, 956, 962, 976, 980], "ζ = 1/2": [-39, -39, 56, 56, 60, 60, 70, 70, 73, 73, 78, 78, 82, 82, 93, 93, 96, 96, 101, 101, 106, 106, 114, 114, 119, 119, 139, 139, 143, 143, "…", 922, 922, 932, 932, 949, 949, 960, 960, 979, 979]}, "(0, 0, ζ)": {"ζ = 0": [0, 0, 0, 35, 35, 43, 43, 43, 43, 63, 78, 79, 79, 81, 83, 83, 86, 88, 103, 103, 103, 110, 113, 113, "…", 951, 953, 959, 963, 987], "ζ = 1/4*": [16, 16, 32, 32, 33, 40, 40, 42, 48, 60, 76, 76, 79, 79, 81, 81, 86, 89, 104, 109, "…", 951, 952, 960, 963, 987], "ζ = 1/2": [28, 28, 29, 29, 32, 32, 44, 51, 51, 56, 73, 73, 79, 81, 81, 84, 86, 89, 94, 105, "…", 951, 951, 951, 951, 961, 963, 987]}}, "density_of_states": {"bin_width_cm-1": 50, "percent_of_modes": [5, 13, 15, 13, 2, 6, 18, 5, 0, 0, 0, 0, 0, 0, 0, 4, 9, 0, 4, 6], "percent_imaginary": 0.4}, "mean_frequency_cm-1": null, "zero_point_energy_meV_per_atom": null, "vibrational_entropy_J_per_K_mol_atoms": null, "isochoric_heat_capacity_J_per_K_mol_atoms": null}, "structure": {"cell": {"a": 7.67, "c": 10.978}, "sites": [["La", "4e", 0.1911, 0.6911, 0.262], ["Mo", "2a", 0, 0, 0], ["Mo", "4e", 0.2101, 0.7101, 0.6447], ["O", "4e", 0.1984, 0.6984, 0.4854], ["O", "4e", 0.3701, 0.8701, 0.6887], ["O", "8f", 0.0065, 0.7739, 0.7025], ["O", "8f", 0.0419, 0.8174, 0.0931]], "relaxed_in": "r²SCAN", "starting_structure": "a guess, made by putting other elements into another crystal's structure, and relaxing or resizing it with learned potentials"}, "ground_state": {"method": "r²SCAN", "program": "our DFT code", "energy_above_hull_meV_per_atom": 16, "magnetic_order": "none"}, "notes_on_the_results": {"notes": ["There are imaginary modes at 2 of the 6 wavevectors that were calculated. The lowest calculated mode is 39i cm⁻¹ at M. It has 81% of its kinetic energy on O and 13% on Mo, and moves the atoms mostly perpendicular to c. O moves furthest. So the crystal would distort at 0 K, unless zero-point motion prevents it. Heat can make such a structure stable, which harmonic phonons can't show.", "The sums over the modes don't count as values, since they need every mode to be real. With every imaginary mode, which is 0.4% of all, taken as a real one of the same size, the sums over the zone give a mean frequency of 356 cm⁻¹, a zero-point energy of 66.1 meV per atom, and at 298 K an entropy of 25.2 and a heat capacity of 19.0 J/(K·mol of atoms). The lowest gap in the spectrum runs from 230 to 281 cm⁻¹.", "The remaining notes are on the crystal's structure and ground state.", "The crystal lies 16 meV per atom above another structure of this formula, in space group C2/c."]}, "run_times": {"this_property": ["Our DFT code, r²SCAN single point (34 atoms, 32 k-points): 69 s on 4 vCPUs (AMD EPYC).", "Our DFT code, r²SCAN single point, 127 runs: from 23 s (34 atoms, 32 k-points) to 3.2 min (68 atoms, 16 k-points) on 16 vCPUs (AMD EPYC), summing to 94 min.", "Our DFT code, r²SCAN DFPT permittivity and Born charges with their ground state (34 atoms, 3×3×3 k-mesh, further k-points of its own for the field's response): 41 s on 16 vCPUs (AMD EPYC).", "phonopy, phonon spectrum and thermal properties from given force constants (34 atoms): 6 s on 4 vCPUs (AMD EPYC).", "phonopy, phonon density of states from given force constants (34 atoms): 3 s on 4 vCPUs (AMD EPYC).", "phonopy, phonon dispersion from given force constants (34 atoms): 2 s on 4 vCPUs (AMD EPYC).", "Together these used 25 vCPU-hours."]}}